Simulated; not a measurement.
{"formula": "Gd6IrO12", "space_group": "R-3", "property": "infrared spectrum", "method": {"name": "r²SCAN, from the harmonic vibrations at Γ and the Born charges, with those charges from Berry phases, and with the electronic permittivity in PBEsol+U (U = 2.5 eV on Ir)", "program": "dft", "known_error": "In our tests of r²SCAN on 200 measured infrared and Raman lines of 41 crystals, half of the frequencies were within 1.6% and nine in ten within 7%, soft ones worst, but no intensity was compared with a measurement; none of those tests was on a magnet."}, "notes": ["By symmetry, the optical modes are 9Ag + 9Eg, seen in Raman spectra alone; and 9Au + 9Eu, seen in infrared spectra alone.", "The lines are at their harmonic, transverse frequencies. Stability away from Γ wasn't calculated. Intensities are areas, averaged over directions and for a mole of the formula as it's written. A relative one has the largest as 100, and is null where symmetry forbids the line. Brackets give the direction of the field that is absorbed. Only the main shares of the kinetic energy are given. A line with no motion named may still stretch bonds.", "The values leave out spin–orbit coupling.", "The remaining notes are on the crystal's structure and ground state.", "With spin–orbit coupling a gap in r²SCAN is usually too narrow, so it needn't be nearer the real one than the gap without.", "The magnetic orders were compared without spin–orbit coupling, which is strong on Ir, and can change which is lowest.", "r²SCAN can choose the wrong magnetic order, or give one to a crystal that really has none."], "caution": "Some of these results are doubtful; see the notes after them.", "values": {"infrared_active_lines": 18, "strongest_line_cm-1": 327, "its_intensity_km_per_mol": 4916, "total_intensity_km_per_mol": 19987, "highest_polar_longitudinal_frequency_cm-1": 628, "lines": [{"frequency_cm-1": 86, "symmetry": "Eg", "relative_intensity": null, "raman_active": true, "kinetic_energy": "Gd 95%"}, {"frequency_cm-1": 97, "symmetry": "Au (∥ c)", "relative_intensity": 0, "raman_active": false, "kinetic_energy": "Gd 94%"}, {"frequency_cm-1": 109, "symmetry": "Ag", "relative_intensity": null, "raman_active": true, "kinetic_energy": "Gd 97%"}, {"frequency_cm-1": 111, "symmetry": "Eu (⊥ c)", "relative_intensity": 4, "raman_active": false, "kinetic_energy": "Gd 81%"}, {"frequency_cm-1": 119, "symmetry": "Eg", "relative_intensity": null, "raman_active": true, "kinetic_energy": "Gd 97%"}, {"frequency_cm-1": 127, "symmetry": "Ag", "relative_intensity": null, "raman_active": true, "kinetic_energy": "Gd 97%"}, {"frequency_cm-1": 137, "symmetry": "Eu (⊥ c)", "relative_intensity": 20, "raman_active": false, "kinetic_energy": "Gd 38%, Ir 36%, O 25%", "motion": "shifts IrO₆ groups"}, {"frequency_cm-1": 142, "symmetry": "Au (∥ c)", "relative_intensity": 5, "raman_active": false, "kinetic_energy": "Ir 61%, Gd 27%", "motion": "shifts IrO₆ groups"}, {"frequency_cm-1": 165, "symmetry": "Ag", "relative_intensity": null, "raman_active": true, "kinetic_energy": "Gd 86%"}, {"frequency_cm-1": 170, "symmetry": "Eu (⊥ c)", "relative_intensity": 4, "raman_active": false, "kinetic_energy": "Gd 95%"}, {"frequency_cm-1": 187, "symmetry": "Au (∥ c)", "relative_intensity": 0, "raman_active": false, "kinetic_energy": "Gd 95%"}, {"frequency_cm-1": 190, "symmetry": "Eg", "relative_intensity": null, "raman_active": true, "kinetic_energy": "Gd 55%, O 45%"}, {"frequency_cm-1": 227, "symmetry": "Ag", "relative_intensity": null, "raman_active": true, "kinetic_energy": "O 84%, Gd 16%", "motion": "turns IrO₆ groups"}, {"frequency_cm-1": 229, "symmetry": "Eg", "relative_intensity": null, "raman_active": true, "kinetic_energy": "O 57%, Gd 43%"}, {"frequency_cm-1": 268, "symmetry": "Eu (⊥ c)", "relative_intensity": 6, "raman_active": false, "kinetic_energy": "O 94%", "motion": "bends IrO₆ groups"}, {"frequency_cm-1": 282, "symmetry": "Au (∥ c)", "relative_intensity": 53, "raman_active": false, "kinetic_energy": "O 90%", "motion": "stretches Gd–O"}, {"frequency_cm-1": 322, "symmetry": "Eg", "relative_intensity": null, "raman_active": true, "kinetic_energy": "O 96%", "motion": "stretches Gd–O"}, {"frequency_cm-1": 327, "symmetry": "Eu (⊥ c)", "relative_intensity": 100, "raman_active": false, "kinetic_energy": "O 90%", "motion": "stretches Gd–O"}, {"frequency_cm-1": 329, "symmetry": "Au (∥ c)", "relative_intensity": 32, "raman_active": false, "kinetic_energy": "O 95%", "motion": "stretches Gd–O"}, {"frequency_cm-1": 334, "symmetry": "Ag", "relative_intensity": null, "raman_active": true, "kinetic_energy": "O 100%", "motion": "stretches Gd–O"}, {"frequency_cm-1": 358, "symmetry": "Eu (⊥ c)", "relative_intensity": 65, "raman_active": false, "kinetic_energy": "O 86%", "motion": "stretches Gd–O"}, {"frequency_cm-1": 361, "symmetry": "Eg", "relative_intensity": null, "raman_active": true, "kinetic_energy": "O 96%", "motion": "stretches Gd–O"}, {"frequency_cm-1": 369, "symmetry": "Au (∥ c)", "relative_intensity": 4, "raman_active": false, "kinetic_energy": "O 96%", "motion": "bends IrO₆ groups"}, {"frequency_cm-1": 371, "symmetry": "Ag", "relative_intensity": null, "raman_active": true, "kinetic_energy": "O 100%", "motion": "bends IrO₆ groups"}, {"frequency_cm-1": 392, "symmetry": "Au (∥ c)", "relative_intensity": 11, "raman_active": false, "kinetic_energy": "O 94%", "motion": "stretches Gd–O"}, {"frequency_cm-1": 397, "symmetry": "Eg", "relative_intensity": null, "raman_active": true, "kinetic_energy": "O 99%", "motion": "bends IrO₆ groups"}, {"frequency_cm-1": 398, "symmetry": "Eu (⊥ c)", "relative_intensity": 28, "raman_active": false, "kinetic_energy": "O 90%", "motion": "stretches Gd–O"}, {"frequency_cm-1": 437, "symmetry": "Ag", "relative_intensity": null, "raman_active": true, "kinetic_energy": "O 99%", "motion": "stretches Gd–O"}, {"frequency_cm-1": 473, "symmetry": "Au (∥ c)", "relative_intensity": 10, "raman_active": false, "kinetic_energy": "O 98%", "motion": "stretches Gd–O"}, {"frequency_cm-1": 506, "symmetry": "Ag", "relative_intensity": null, "raman_active": true, "kinetic_energy": "O 99%", "motion": "stretches Gd–O"}, {"frequency_cm-1": 527, "symmetry": "Eu (⊥ c)", "relative_intensity": 25, "raman_active": false, "kinetic_energy": "O 96%", "motion": "stretches Gd–O"}, {"frequency_cm-1": 541, "symmetry": "Eg", "relative_intensity": null, "raman_active": true, "kinetic_energy": "O 100%", "motion": "stretches Ir–O antisymmetrically"}, {"frequency_cm-1": 564, "symmetry": "Au (∥ c)", "relative_intensity": 12, "raman_active": false, "kinetic_energy": "O 95%"}, {"frequency_cm-1": 566, "symmetry": "Eu (⊥ c)", "relative_intensity": 28, "raman_active": false, "kinetic_energy": "O 98%", "motion": "stretches Gd–O"}, {"frequency_cm-1": 616, "symmetry": "Eg", "relative_intensity": null, "raman_active": true, "kinetic_energy": "O 99%", "motion": "stretches Gd–O"}, {"frequency_cm-1": 696, "symmetry": "Ag", "relative_intensity": null, "raman_active": true, "kinetic_energy": "O 100%", "motion": "stretches Ir–O symmetrically"}]}, "structure": {"cell": {"a": 9.893, "c": 9.457}, "sites": [["Gd", "18f", 0.0447, 0.2558, 0.6451], ["Ir", "3a", 0, 0, 0], ["O", "18f", 0.0345, 0.2247, 0.4019], ["O", "18f", 0.0418, 0.1839, 0.8904]], "relaxed_in": "r²SCAN", "starting_structure": "a guess, made by putting other elements into another crystal's structure, and relaxing or resizing it with learned potentials"}, "ground_state": {"method": "r²SCAN", "program": "dft", "energy_above_hull_meV_per_atom": 0, "magnetic_order": "antiferromagnetic"}, "notes_on_the_results": {"notes": ["HSE06 gave no electronic permittivity. One of its runs stopped before its end. So PBEsol stood in for HSE06, with a U of 2.5 eV on Ir. In our tests PBEsol+U's value was 8 to 34% above HSE06's in seven magnets, and 81% in one with a narrow gap, so it doesn't compare well with another crystal's in HSE06.", "The Born charges, as means over directions and each element's atoms, are 4.13 for Gd, 7.02 for Ir and −2.65 for O.", "The remaining notes are on the crystal's structure and ground state.", "The ground state's band edges weren't searched for again with spin–orbit coupling, so its gap with that may be too wide.", "Without a U, the gap in r²SCAN of a compound with moments on an open d shell can be several times too narrow."]}, "run_times": {"this_property": ["r²SCAN finite-difference Γ-point phonons with their ground state (38 atoms, 50 k-points, spin-polarised): 50 min on 16 vCPUs (AMD EPYC).", "r²SCAN single point with Berry-phase polarisation, 20 runs (38 atoms, 5×5×5 k-mesh, spin-polarised): 5.2 to 19 min each on 16 vCPUs (AMD EPYC), summing to 5.4 h.", "HSE06 single point (38 atoms, 3×3×3 k-mesh, spin-polarised): 13 min on 16 vCPUs (AMD EPYC).", "HSE06 DFPT permittivity and Born charges with their ground state, unfinished (38 atoms, 3×3×3 k-mesh, spin-polarised): 10 h on 32 vCPUs (AMD EPYC).", "PBEsol+U single point (38 atoms, 3×3×3 k-mesh, spin-polarised): 41 s on 4 vCPUs (AMD EPYC).", "PBEsol+U single point (38 atoms, 80 k-points, spin-polarised): 34 s on 16 vCPUs (AMD EPYC).", "PBEsol+U single point with band energies, 3 runs (38 atoms, 80 k-points, spin-polarised): from 50 s (bands at 19 k-points) to 78 s (bands at 48 k-points) on 16 vCPUs (AMD EPYC), summing to 3.3 min.", "PBEsol+U DFPT permittivity and Born charges with their ground state (38 atoms, 50 k-points, 72-point k-mesh for the field's response in a reduced basis, spin-polarised): 15 min on 32 vCPUs (AMD EPYC).", "Together these used 432 vCPU-hours."]}}